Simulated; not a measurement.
{"formula": "La2TeS2", "space_group": "P-3m1", "property": "effective masses", "method": {"name": "r²SCAN+rVV10 without spin–orbit coupling or phonons, as the bare bands' conductivity masses, averaged over each edge's carriers at 300 K", "program": "The DFT code and BoltzTraP2 26.3.1", "known_error": "In our tests against HSE06 with spin–orbit coupling, r²SCAN's mean masses were 8% off for the electrons of 12 semiconductors and 13% off for the holes of nine, which were mostly too light."}, "notes": ["A carrier's mass is the harmonic mean over directions.", "The distance to the next band is the least at one k-point, among the states within 0.1 eV of the edge.", "Spin–orbit coupling on its heavy atoms can change the masses markedly.", "The remaining notes are on the crystal's structure and ground state.", "The gap in r²SCAN+rVV10 is typically 20 to 30% too narrow, by our tests."], "values": {"electron_mass_mₑ": 0.68, "electron_masses_by_direction_mₑ": {"in the ab plane": 0.61, "along c": 0.88}, "electron_density_of_states_mass_mₑ": 1.0, "effective_density_of_conduction_states_at_300_K_per_cm3": 2.7e+19, "conduction_bottom_at": "K", "distance_to_the_next_conduction_band_eV": 0.85, "hole_mass_mₑ": 0.73, "hole_masses_by_direction_mₑ": {"in the ab plane": 0.84, "along c": 0.58}, "hole_density_of_states_mass_mₑ": 0.67, "effective_density_of_valence_states_at_300_K_per_cm3": 1.4e+19, "valence_top_at": "Γ", "distance_to_the_next_valence_band_eV": 0.22}, "structure": {"cell": {"a": 4.72, "c": 7.802}, "sites": [["La", "2d", "1/3", "2/3", 0.2658], ["Te", "1a", 0, 0, 0], ["S", "2d", "1/3", "2/3", 0.6365]], "relaxed_in": "r²SCAN+rVV10", "starting_structure": "a guess, made by putting other elements into another crystal's structure, and relaxing or resizing it with learned potentials"}, "ground_state": {"method": "r²SCAN+rVV10", "program": "dft", "energy_above_hull_meV_per_atom": 0, "magnetic_order": "none"}, "run_times": {"this_property": ["r²SCAN+rVV10 single point with band energies, 2 runs (5 atoms, 75 k-points): 5 s (bands at 14 k-points) and 8 s (bands at 54 k-points) on 4 vCPUs (AMD EPYC).", "r²SCAN+rVV10 single point with band energies, 4 runs (5 atoms, 75 k-points): from 4 s (bands at 254 k-points) to 9 s (bands at 320 k-points) on 16 vCPUs (AMD EPYC), summing to 26 s.", "BoltzTraP2, band interpolation and Boltzmann transport (5 atoms, 6 bands, 540 irreducible k-points): 23 s on 4 vCPUs (Intel Xeon).", "Together these used 9.3 vCPU-minutes."]}}